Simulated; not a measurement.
{"material": "Fm-3m K₂S(110) on Pm-3m LaAlO₃(110)", "family": "junctions of semiconductors and insulators", "design": {"substrate": "LaAlO3 Pm-3m", "film": "K2S", "fit": 1}, "method": "One abrupt interface between two stoichiometric slabs in vacuum, at 0 K, with the film strained to the substrate. Indices are on the axes of each space group's standard setting. Each crystal was relaxed beforehand in r²SCAN+rVV10 in VASP. The learned potential PET-MAD ranked its faces and endings, and with D3 chose the arrangement, and but for magnetic metals and some other magnets set the film's thinning and inner displacements and each slab's far face, which DFT holds as they are. r²SCAN+rVV10 in our DFT code (PAW, 480 eV, dipole correction) relaxed up to 6 Å on each side of the interface, and the same atoms of each slab alone, for up to three pairs of endings. The values are those of the pair with the highest work of separation less the cost of its two cuts, which is the potential's less what the bare slabs gain in DFT. Band edges are those of the unstrained bulk crystals in HSE06, plus any spin–orbit shift from r²SCAN in VASP, lined up by the atoms' potentials in each slab's middle, and followed to the interface along any field there.", "check_against_measurements": {"summary": "The valence offsets were compared with published measurements on 103 pairs, whatever face was measured, and the conduction offsets on 40, many of them derived from measured gaps. They were 0.91 and 0.93 eV off (root mean square). Half of the valence offsets were within 0.38 eV, but 19 missed by over 1 eV, and the worst by 3.9 eV. Sorted afterwards, those with a face that is said to be made neutral by a partly filled plane, or with a warning of a field, did no better than predicting no change, and those with a gap of over 6 eV were about 1.2 eV off. The work and the dipole are unchecked. About a fifth of the library was added after this comparison: most of its magnets, ordered alloys and semimetals, every crystal of over 24 atoms, and those with Pr, Nd or a noble gas.", "properties": {"valence offset": {"bar": "missed, with a mean error in a change of 0.92 eV, against a bar of 0.35 and 1.76 for predicting no change", "least_change_taken_as_resolved": "0.95 eV"}, "conduction offset": {"bar": "missed, with a mean error in a change of 0.70 eV, against a bar of 0.35 and 1.42 for predicting no change", "least_change_taken_as_resolved": "0.95 eV"}}}, "known_limit": "Our DFT code often warns that a k-mesh, which is shifted off Γ, lacks the crystal's symmetry. For 107 bulk crystals with that warning, the HSE06 gaps were within 0.1 eV of VASP's. Its effect on the slabs is untested.", "warnings": ["Nothing tests how far the two crystals would react in time, or whether this interface could be grown. Other faces, endings or oxygen contents can give very different values."], "caution": "Some of these results are doubtful; see the notes after them.", "substrate": {"formula": "LaAlO3", "space_group": "Pm-3m", "lattice_lengths_A": [3.775, 3.775, 3.775], "face": "(110)", "cells_in_the_ending": 1, "outer_planes_before_relaxing": "O, LaAlO at 1.3 Å, O₂ at 2.7 Å (the cut goes through a plane of O₂, and leaves it partly filled, with O)", "on_the_relaxed_bare_face": "each element's outermost atom lies at a depth of 0.0 Å for O, 0.9 Å for La and 1.1 Å for Al", "hse06_gap_eV": 4.87, "r2scan_rvv10_gap_without_spin_orbit_coupling_eV": 4.0, "spin_orbit_coupling_included": true, "bare_ionisation_energy_eV": 7.39, "bare_electron_affinity_eV": 2.53}, "film": {"formula": "K2S", "space_group": "Fm-3m", "lattice_lengths_A": [7.365, 7.365, 7.365], "face": "(110)", "cells_in_the_ending": 1, "outer_planes_before_relaxing": "K₂S, K₂S at 2.6 Å", "on_the_relaxed_bare_face": "each element's outermost atom lies at a depth of 0.0 Å for K and 0.2 Å for S", "note": "The lattice lengths are the unstrained crystal's, and the bare levels the strained film's.", "hse06_gap_eV": 3.36, "r2scan_rvv10_gap_without_spin_orbit_coupling_eV": 2.68, "spin_orbit_coupling_included": false, "bare_ionisation_energy_eV": 4.61, "bare_electron_affinity_eV": 1.25}, "fit": "1 cell of K₂S(110) on 2 of LaAlO₃(110), with [1-10] along [1-10], in 40.3 Å² and 91 atoms; the film is strained by +2.5% and +2.5% in the plane and −1.9% along its normal", "values": {"valence_offset_eV": 1.34, "conduction_offset_eV": -0.17, "work_of_separation_J_per_m2": 0.86, "shortest_distance_across_A": 2.7, "interface_dipole_eV": -1.44, "alignment": "straddling (type I), with the lower conduction edge in K₂S and the higher valence edge in K₂S"}, "standard_errors": {}, "definitions": {"valence_offset_eV": "The film's valence edge less the substrate's.", "conduction_offset_eV": "The film's conduction edge less the substrate's.", "work_of_separation_J_per_m2": "The energy to part the interface into two relaxed slabs, with the film still strained.", "shortest_distance_across_A": "The shortest distance between an atom of the substrate and one of the film.", "interface_dipole_eV": "How far joining raises the film's levels against the substrate's, from where a common vacuum level puts them."}, "search": ["the learned potential PET-MAD, with D3's dispersion, relaxed 32 placings, and has a work of separation of 0.96 J/m² for this one", "LaAlO₃ ends, before relaxing and in one cell of its face, in O, LaAlO at 1.3 Å, O₂ at 2.7 Å (the cut goes through a plane of O₂, and leaves it partly filled, with O)", "K₂S ends, before relaxing and in one cell of its face, in K₂S, K₂S at 2.6 Å"], "other_endings": [], "bonding": "shortest distance across 2.70 Å (K–O, the film's atom first); contacts within 1.17 times their covalent radii and 0.7 Å of both atoms' shortest: K–O 14.9 per nm² at 2.70–3.01 Å, K–La 5.0 per nm² at 3.33–3.34 Å, S–La 5.0 per nm² at 3.35–3.39 Å", "structure": {"cell_A": [[0.0, 5.338, 0.0], [-7.55, 0.0, 0.0], [0.0, 0.0, 50.4]], "symbols": "O La Al O O O La Al O O O La Al O O O La Al O O O La Al O O O La Al O O O La Al O O O La Al O O O La Al O O O La Al O O O La Al O O O La Al O O O La Al O O O La Al O O K K S K K S K K S K K S K K S K K S K K S", "substrate_atoms": 70, "positions_from_the_learned_potential_A": [[-1.89, 4.32, 7.66], [-3.77, 5.28, 8.62], [-1.89, 2.82, 8.73], [-3.77, 2.53, 8.56], [-1.89, 1.28, 9.87], [-1.89, 3.9, 10.18], [-3.78, 2.65, 11.37], [-1.89, 0.0, 11.34], [-3.77, 0.02, 11.34], [-1.89, 4.06, 12.75], [-1.89, 1.38, 12.64], [-3.77, 0.0, 14.02], [-1.89, 2.67, 14.02], [-3.77, 2.67, 14.02], [-1.89, 1.33, 15.35], [-1.89, 4.0, 15.35], [-3.77, 2.67, 16.69], [-1.89, 0.0, 16.69], [-3.77, 0.0, 16.69], [-1.89, 4.0, 18.02], [-1.89, 1.33, 18.02], [-3.77, 0.0, 19.36], [-1.89, 2.67, 19.36], [-3.77, 2.67, 19.36], [-1.88, 1.39, 20.76], [-1.89, 4.07, 20.62], [-3.79, 2.66, 22.0], [-1.89, 5.31, 22.03], [-3.77, 0.02, 22.04], [-1.9, 3.83, 23.18], [-1.89, 1.2, 23.56], [-3.73, 5.31, 24.75], [-1.89, 2.72, 24.66], [-3.82, 2.53, 24.78], [-1.89, 4.16, 25.69], [-5.66, 4.32, 7.66], [-7.55, 5.28, 8.62], [-5.66, 2.82, 8.73], [-7.55, 2.53, 8.56], [-5.66, 1.28, 9.87], [-5.66, 3.9, 10.18], [-0.0, 2.65, 11.37], [-5.66, 0.0, 11.34], [-7.55, 0.02, 11.34], [-5.66, 4.06, 12.75], [-5.66, 1.38, 12.64], [0.0, 0.0, 14.02], [-5.66, 2.67, 14.02], [0.0, 2.67, 14.02], [-5.66, 1.33, 15.35], [-5.66, 4.0, 15.35], [0.0, 2.67, 16.69], [-5.66, 0.0, 16.69], [0.0, 0.0, 16.69], [-5.66, 4.0, 18.02], [-5.66, 1.33, 18.02], [0.0, 0.0, 19.36], [-5.66, 2.67, 19.36], [0.0, 2.67, 19.36], [-5.67, 1.36, 20.73], [-5.66, 4.04, 20.65], [-7.54, 2.66, 22.0], [-5.66, 0.01, 22.04], [-0.01, 0.01, 22.05], [-5.65, 3.94, 23.22], [-5.66, 1.28, 23.49], [-0.04, 5.31, 24.76], [-5.66, 2.83, 24.61], [-7.5, 2.54, 24.76], [-5.66, 4.26, 25.82], [-0.16, 3.53, 42.74], [-3.58, 3.53, 42.74], [-1.87, 0.86, 42.57], [-3.8, 0.86, 40.17], [-7.47, 0.86, 40.18], [-5.64, 3.53, 40.3], [-7.55, 3.53, 37.68], [-3.73, 3.53, 37.68], [-1.86, 0.86, 37.69], [-3.77, 0.86, 35.13], [-7.5, 0.86, 35.13], [-5.64, 3.52, 35.13], [-7.55, 3.53, 32.58], [-3.73, 3.53, 32.58], [-1.86, 0.86, 32.58], [-3.79, 0.87, 30.02], [-7.49, 0.87, 30.01], [-5.64, 3.52, 30.11], [-0.06, 3.54, 27.61], [-3.7, 3.52, 27.6], [-1.86, 1.11, 27.43]], "relaxed_positions_A": [[-1.89, 4.32, 7.66], [-3.77, 5.28, 8.62], [-1.89, 2.82, 8.73], [-3.77, 2.53, 8.56], [-1.89, 1.28, 9.87], [-1.89, 3.9, 10.18], [-3.78, 2.65, 11.37], [-1.89, 0.0, 11.34], [-3.77, 0.02, 11.34], [-1.89, 4.06, 12.75], [-1.89, 1.38, 12.64], [-3.77, 0.0, 14.02], [-1.89, 2.67, 14.02], [-3.77, 2.67, 14.02], [-1.89, 1.33, 15.35], [-1.89, 4.0, 15.35], [-3.77, 2.67, 16.69], [-1.89, 0.0, 16.69], [-3.77, 0.0, 16.69], [-1.89, 4.0, 18.02], [-1.89, 1.33, 18.02], [-3.77, 0.0, 19.36], [-1.89, 2.67, 19.36], [-3.77, 2.67, 19.36], [-1.88, 1.4, 20.77], [-1.89, 4.08, 20.62], [-3.78, 2.65, 22.02], [-1.89, 5.31, 22.04], [-3.77, 0.02, 22.05], [-1.89, 3.83, 23.19], [-1.89, 1.21, 23.57], [-3.73, 5.33, 24.78], [-1.89, 2.72, 24.69], [-3.82, 2.54, 24.78], [-1.89, 4.16, 25.7], [-5.66, 4.32, 7.66], [-7.55, 5.28, 8.62], [-5.66, 2.82, 8.73], [-7.55, 2.53, 8.56], [-5.66, 1.28, 9.87], [-5.66, 3.9, 10.18], [-0.0, 2.65, 11.37], [-5.66, 0.0, 11.34], [-7.55, 0.02, 11.34], [-5.66, 4.06, 12.75], [-5.66, 1.38, 12.64], [0.0, 0.0, 14.02], [-5.66, 2.67, 14.02], [0.0, 2.67, 14.02], [-5.66, 1.33, 15.35], [-5.66, 4.0, 15.35], [0.0, 2.67, 16.69], [-5.66, 0.0, 16.69], [0.0, 0.0, 16.69], [-5.66, 4.0, 18.02], [-5.66, 1.33, 18.02], [0.0, 0.0, 19.36], [-5.66, 2.67, 19.36], [0.0, 2.67, 19.36], [-5.66, 1.38, 20.75], [-5.66, 4.06, 20.64], [-7.54, 2.65, 22.02], [-5.66, 0.01, 22.05], [-0.01, 0.02, 22.05], [-5.65, 3.92, 23.21], [-5.66, 1.27, 23.51], [-0.05, 5.33, 24.79], [-5.66, 2.84, 24.62], [-7.5, 2.55, 24.78], [-5.66, 4.27, 25.82], [-0.17, 3.54, 42.76], [-3.58, 3.55, 42.76], [-1.88, 0.87, 42.6], [-3.81, 0.87, 40.2], [-7.48, 0.87, 40.2], [-5.65, 3.54, 40.33], [-7.55, 3.54, 37.71], [-3.73, 3.54, 37.71], [-1.87, 0.87, 37.71], [-3.78, 0.87, 35.15], [-7.51, 0.87, 35.15], [-5.64, 3.54, 35.16], [-7.55, 3.54, 32.6], [-3.73, 3.54, 32.6], [-1.87, 0.87, 32.6], [-3.78, 0.89, 30.03], [-7.5, 0.89, 30.03], [-5.64, 3.54, 30.12], [-0.05, 3.56, 27.61], [-3.71, 3.54, 27.6], [-1.87, 1.15, 27.36]], "largest_force_eV_per_A": 0.008}, "notes_on_the_results": {"warnings": ["LaAlO₃'s bare levels, and so the dipole, are those of its partly filled plane, and may be far from a real surface's. So may the line-up, where the crystals hardly bond."]}, "run_times": ["structure search with the learned potential PET-MAD and D3 (91 atoms): 228 s on 16 vCPUs (AMD EPYC).", "r²SCAN+rVV10 potentials and edges of a bulk crystal in our DFT code, 2 runs (3 to 5 atoms): 4 to 11 s each on 16 vCPUs (AMD EPYC).", "HSE06 band edges of a bulk crystal in our DFT code, 2 runs (3 to 5 atoms): 5 to 8 s each on 16 vCPUs (AMD EPYC).", "r²SCAN+rVV10 relaxation of a slab in our DFT code, 3 runs (21 to 91 atoms): 20 to 125 s each on 16 vCPUs (AMD EPYC, Intel Xeon).", "r²SCAN+rVV10 single point of a slab in our DFT code, 3 runs (21 to 91 atoms): 21 to 146 s each on 16 vCPUs (AMD EPYC, Intel Xeon)."]}